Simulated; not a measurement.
{"formula": "Cs2Cu3IrF12", "space_group": "R-3m", "property": "effective masses", "method": {"name": "r²SCAN without spin–orbit coupling or phonons, as the bare bands' conductivity masses, averaged over each edge's carriers at 300 K", "program": "The DFT code and BoltzTraP2 26.3.1"}, "notes": ["A carrier's mass is the harmonic mean over directions.", "The distance to the next band is the least at one k-point, among the states within 0.1 eV of the edge.", "The masses are averaged over magnetic domains.", "A density-of-states mass is that of one band with both spins which would hold as many carriers.", "Spin–orbit coupling on its heavy atoms can change the masses markedly.", "The moments are held in their order, which a real crystal may have lost at 300 K. Another order, even of nearly the same energy, can halve or double a heavy mass.", "Coordinates of k are in the reciprocal axes of the conventional cell.", "The remaining notes are on the crystal's structure and ground state.", "With spin–orbit coupling a gap in r²SCAN is usually too narrow, so it needn't be nearer the real one than the gap without.", "The magnetic orders were compared without spin–orbit coupling, which is strong on Ir, and can change which is lowest.", "r²SCAN can choose the wrong magnetic order, or give one to a crystal that really has none."], "caution": "Some of these results are doubtful; see the notes after them.", "values": {"electron_mass_mₑ": 11, "electron_masses_by_direction_mₑ": {"in the ab plane": 19, "along c": 5.6}, "electron_density_of_states_mass_mₑ": 5.7, "effective_density_of_conduction_states_at_300_K_per_cm3": 3.5e+20, "conduction_bottom_at": "zone-boundary point k = (0, 0.5, 1)", "distance_to_the_next_conduction_band_of_its_spin_eV": 0.33, "distance_to_the_conduction_bottom_of_the_other_spin_eV": 0.95, "hole_mass_mₑ": 9.7, "hole_masses_by_direction_mₑ": {"in the ab plane": 20, "along c": 4.7}, "hole_density_of_states_mass_mₑ": 6.6, "effective_density_of_valence_states_at_300_K_per_cm3": 4.2e+20, "valence_top_at": "Γ", "distance_to_the_next_valence_band_of_its_spin_eV": 0.0, "distance_to_the_valence_top_of_the_other_spin_eV": 0.08}, "structure": {"cell": {"a": 7.08, "c": 20.05}, "sites": [["Cs", "6c", 0, 0, 0.3897], ["Cu", "9d", 0.5, 0, 0.5], ["Ir", "3a", 0, 0, 0], ["F", "18h", 0.1299, 0.8701, 0.1843], ["F", "18h", 0.1335, 0.8665, 0.9471]], "relaxed_in": "r²SCAN", "starting_structure": "a guess, made by putting other elements into another crystal's structure, and relaxing or resizing it with learned potentials"}, "ground_state": {"method": "r²SCAN", "program": "dft", "energy_above_hull_meV_per_atom": 0, "magnetic_order": "ferrimagnetic", "kind_of_order_is_decided_in_this_method": false}, "notes_on_the_results": {"notes": ["The gap of these bands, 0.43 eV, is well under HSE06's, 2.12, but HSE06 can overstate the gaps of such compounds, so either may be the nearer.", "The remaining notes are on the crystal's structure and ground state.", "The magnetic order is undecided, since the states that were compared may fill their orbitals differently.", "In its magnetic order, a distortion strains the crystal by up to 0.8% and shifts atoms by up to 0.06 Å, which is averaged out in the structure that is given.", "Without a U, the gap in r²SCAN of a compound with moments on an open d shell can be several times too narrow."], "on_the_method": {"known_error": "We have no test on magnets or on bands as narrow as its electrons' and holes', whose masses depend strongly on the functional, and whose real carriers often hop as small polarons."}}, "run_times": {"this_property": ["r²SCAN single point with band energies, 4 runs (18 atoms, 200 k-points, spin-polarised): from 44 s to 47 s (both of those: bands at 320 k-points) on 16 vCPUs, summing to 3.0 min.", "BoltzTraP2, band interpolation and Boltzmann transport (18 atoms, 7 bands, 313 irreducible k-points): 7 s on 4 vCPUs (AMD EPYC).", "Together these used 49 vCPU-minutes."]}}